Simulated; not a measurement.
{"property": "cleavage with guests", "host": "Al2O3", "host_structure": "corundum-type", "plane": "(0 1 -1 2)", "guest": "H between sites", "coverage": "2.05 per nm², which is 1 in 2 of the plane's own cells", "series": ["The cleavage of corundum-type Al2O3 on (0 1 -1 2), with guests between sites, 1 in 2 cells", "The cleavage of corundum-type Al2O3 on (0 1 -1 2), with H between sites"], "definition": "The guests lie in an ordered sheet at the cut. The work of separation is the energy to part the crystal at a cut, per unit area, and so is the sum of the two new faces' energies. The rigid one moves the two sides apart with no atom relaxed, and the traction is its slope with the opening. The relaxed work's change for each guest is the guest's energy on the new face less that in the crystal, which is the segregation energy in Rice and Wang's theory of embrittlement. A negative one weakens the crystal. The number of guests is fixed, as in a fast fracture, and every cell is neutral. The relaxed work takes them from their lowest form in the crystal to their lowest on a face, and the rigid one parts the crystal as it has relaxed around them. The rigid values are those of one cut. The cut one layer further along, or one that leaves the guests on the other half, can be weaker. Other defects of the same atoms in the crystal, such as a guest on a host atom's site, with that atom pushed out, weren't searched, and may be lower. The z axis is the plane's normal, so a slab's upper face is (0 1 -1 2).", "method": "r²SCAN in VASP 6.6.1 (a patched build), on 60 sites that are 10.4 Å thick, in a cell of 6.99 × 6.99 Å at 94°, with about 12.5 Å of vacuum once they're apart. The learned potential PET-MAD ranked the plane's cuts, of which r²SCAN's lowest was taken, and searched the clean faces for a reconstruction in this cell. It then relaxed the guest from a grid over the faces and from just under them, and from the crystal's empty spheres and bonds near the cut, in 292 relaxations. r²SCAN relaxed the lowest forms, and every value and structure here is DFT's. In the crystal the plane's lattice and the cell's lean were held, and its height relaxed on the coarser mesh, so the traction at no opening isn't quite zero. Moments were tried with the guest in the crystal and on a face. Proposed forms in which a layer peels off were left out, since in a metastable crystal they begin another phase. So were clean faces on which the search's heat or hard shakes had put an atom on another element's site, or sunk one metal below another, which takes diffusion. The slab's middle, with 20 of its atoms, was held as in the crystal. The rest was relaxed on 4 k-points, and the energy is on 15 k-points, with Gaussian smearing of 0.07 eV and, where its faces differ, a dipole correction. A relaxation had that only if the slab has a gap and its two vacuum levels differ by over 1 eV. The closed cell has the same points in the plane, and its cut was opened by lengthening its third vector, with fewer points along that as it opens. All values are from plane waves to 600 eV and the PAW datasets Al, O_GW_new and H_GW. Stresses were corrected for the basis's Pulay stress. Moments, parallel on each face, were tried on the atoms that lose bonds, in the rigid cut and in any low slab with a gap under 0.6 eV. A magnetic state is given if it's over 4 meV lower, so where moments are just setting in, a traction can be too high by a few per cent of the peak. PBEsol and r²SCAN+rVV10 repeated the key energies, and the traction at r²SCAN's peak, as single points on its structures, strained to their own lattices, but for r²SCAN+rVV10, which is on r²SCAN's. HSE06 repeated the relaxed work on the unstrained structures and 8 k-points, with r²SCAN's change to the finer mesh added. The other functionals had the starting moments of r²SCAN's magnetic states, and tried no others. Bader's charges are from critic2. Neighbours are listed out to 2.26 Å, or to 1.22 times the nearest one's distance if that is more, and gaps are those on the k-mesh. There is no spin–orbit coupling, zero-point motion or temperature.", "known_errors": "Values of this sort haven't been checked against measurements. In a few tests, a finer k-mesh, a thicker slab or single points in a second code, our DFT code, moved a guest's change in the relaxed work by about 0.01 eV, or under 1% of its cell's work. A harder search of 9 random cases moved none by over 0.01 eV. Those forms are included, but a face, or a guest on a site, may have a lower one too. The changes in the rigid work and the traction depend far more on the guest's form, and on how it lies to the cut: with N in AlN, two equally low forms give the first as 0.0 and −1.0 eV. ", "doubts": ["Some of these results are doubtful; see the notes after them."], "change_in_the_relaxed_work_eV_per_guest": {"r2SCAN": -2.09, "PBEsol": -1.96, "r2SCAN+rVV10": -2.08, "HSE06": -2.19}, "agreement_on_that_change": "The methods agree on the sign. They span 0.23 eV, or 11% of their mean size.", "change_in_the_relaxed_work_percent": {"r2SCAN": -17.4, "PBEsol": -17.3, "r2SCAN+rVV10": -15.6, "HSE06": -19.8}, "change_in_the_rigid_work_eV_per_guest": {"r2SCAN": -1.23, "PBEsol": -1.12, "r2SCAN+rVV10": -1.21}, "change_in_the_peak_traction_percent": {"r2SCAN": -7.2, "PBEsol": -7.0, "r2SCAN+rVV10": -7.0}, "agreement_on_the_traction's_change": "The methods agree on the sign. They span 0.2 percentage points, or 3% of their mean size.", "relaxed_work_of_separation_J_per_m2": {"with_guests": {"r2SCAN": 3.25, "PBEsol": 3.04, "r2SCAN+rVV10": 3.71, "HSE06": 2.92}, "clean": {"r2SCAN": 3.94, "PBEsol": 3.68, "r2SCAN+rVV10": 4.4, "HSE06": 3.64}}, "peak_traction_GPa": {"with_guests": {"r2SCAN": 40.0, "PBEsol": 37.4, "r2SCAN+rVV10": 41.3}, "clean": {"r2SCAN": 43.1, "PBEsol": 40.2, "r2SCAN+rVV10": 44.4}}, "cut": {"bonds_broken_in_the_cell": "8 Al–O of 1.86 Å", "outermost_atoms": "4 O on both faces", "gap_between_its_atomic_planes_ang": 1.35}, "perfect_crystal_r2SCAN": {"space_group": "R-3c (167)", "conventional_cell_to_which_the_indices_refer": {"a_ang": 4.755, "c_ang": 12.986, "gamma": 120.0}, "gap_eV": 7.19, "atoms": [{"element": "O", "neighbours_ang": "2 Al at 1.855, 2 Al at 1.967", "bader_charge_e": -1.68}, {"element": "Al", "neighbours_ang": "3 O at 1.855, 3 O at 1.967", "bader_charge_e": 2.52}]}, "guest_in_the_crystal_r2SCAN": {"distance_from_the_cut's_middle_ang": 0.0, "neighbours_ang": "2 Al at 1.928, 4 O at 2.029, 2 O at 2.035", "bader_charge_e": -0.09, "moment_muB": 0.37, "expansion_along_the_normal_ang": 0.03, "gap_eV": 3.2, "starts_on_the_coarser_mesh": [{"start": "one of the search's", "energy_eV": 0.73, "distance_from_the_cut's_middle_ang": 0.0, "neighbours_ang": "1 Al at 1.898, 1 Al at 1.909, 1 O at 2.026, 4 O at 2.041, 1 O at 2.050"}, {"start": "one of the search's", "energy_eV": 0.73, "distance_from_the_cut's_middle_ang": 0.01, "neighbours_ang": "2 Al at 1.902, 3 O at 2.033, 2 O at 2.044, 1 O at 2.053"}, {"start": "a trial of moments on every atom", "ended": "as the one given"}, {"start": "a trial of moments on every atom", "energy_eV": 0.0}, {"start": "the largest empty sphere, with a moment", "energy_eV": 0.0}, {"start": "a shake of the best", "energy_eV": 0.0}], "structure": {"cell_ang": [[4.755, -5.126, 0.0], [4.755, 5.126, 0.0], [-2.378, -1.492, 10.465]], "atoms_ang": ["O -1.625 6.278 0.703", "O -0.732 3.746 0.692", "Al 2.375 -0.604 1.047", "Al 0.007 7.092 1.051", "O 0.917 5.642 1.764", "O 1.435 3.083 1.808", "Al 2.373 1.626 2.481", "Al 0.000 9.329 2.472", "O 3.102 4.970 2.828", "O 4.022 2.408 2.823", "O 0.718 4.119 4.184", "O 1.641 1.550 4.183", "Al 4.747 -2.802 4.537", "Al 2.370 4.886 4.535", "O 3.291 3.441 5.244", "O 3.827 0.880 5.243", "Al 4.748 -0.566 5.950", "Al 2.370 7.118 5.957", "O 5.477 2.767 6.310", "O 6.397 0.203 6.314", "O 3.104 1.915 7.658", "O 4.019 -0.646 7.654", "Al 7.127 -5.006 8.012", "Al 4.747 2.688 8.014", "O 5.659 1.240 8.727", "O 6.194 -1.332 8.729", "Al 7.135 -2.770 9.436", "Al 4.748 4.913 9.443", "O 7.809 0.531 9.792", "O 8.782 -2.000 9.801", "O 3.091 6.318 0.690", "O 4.065 3.788 0.699", "Al 7.124 -0.595 1.047", "Al 4.738 7.088 1.054", "O 5.679 5.651 1.761", "O 6.213 3.078 1.763", "Al 7.126 1.631 2.476", "Al 4.746 9.324 2.479", "O 7.854 4.964 2.837", "O 8.769 2.403 2.832", "O 5.476 4.115 4.177", "O 6.396 1.551 4.180", "Al 9.503 -2.800 4.533", "Al 7.125 4.883 4.540", "O 8.046 3.438 5.247", "O 8.582 0.877 5.247", "Al 9.502 -0.568 5.956", "Al 7.126 7.120 5.954", "O 10.231 2.768 6.308", "O 11.155 0.199 6.307", "O 7.851 1.910 7.667", "O 8.771 -0.652 7.662", "Al 11.873 -5.011 8.019", "Al 9.499 2.692 8.009", "O 10.438 1.235 8.682", "O 10.956 -1.324 8.727", "Al 11.866 -2.774 9.439", "Al 9.498 4.922 9.443", "O 12.604 0.572 9.799", "O 13.498 -1.960 9.788", "H 2.377 2.906 0.015"]}}, "guest_on_a_face_r2SCAN": {"face": "upper", "height_over_the_host's_outermost_atom_ang": 0.63, "neighbours_ang": "1 O at 0.983", "bader_charge_e": 0.59, "moment_muB": 0.01, "slab_gap_eV": 1.27, "ionisation_energy_of_the_highest_filled_level_which_may_be_a_surface_state_eV": {"upper_face": 3.78, "lower_face": 3.13}, "moment_muB_per_cell": 1.0, "starts_on_the_coarser_mesh": [{"start": "one of the search's", "energy_eV": 0.39, "face": "upper", "height_over_the_host's_outermost_atom_ang": 0.67, "neighbours_ang": "1 O at 0.986"}, {"start": "one of the search's", "energy_eV": 0.39, "face": "upper", "height_over_the_host's_outermost_atom_ang": 0.67, "neighbours_ang": "1 O at 0.986"}, {"start": "a trial of moments", "ended": "as the one given"}, {"start": "a trial of moments", "energy_eV": 0.0}, {"start": "a shake of the best", "energy_eV": 0.0}], "structure": {"cell_ang": [[4.755, -5.126, 0.0], [4.755, 5.126, 0.0], [0.0, 0.0, 21.6]], "atoms_ang": ["O -1.614 6.247 6.295", "O -0.764 3.684 6.294", "Al 2.515 -0.547 6.700", "Al -0.138 7.141 6.700", "O 0.931 5.665 7.220", "O 1.447 3.102 7.220", "Al 2.359 1.656 7.986", "Al 0.018 9.345 7.985", "O 3.111 4.960 8.425", "O 4.022 2.398 8.425", "O 0.728 4.131 9.728", "O 1.649 1.568 9.728", "Al 4.755 -2.787 10.085", "Al 2.378 4.902 10.085", "O 3.299 3.456 10.793", "O 3.834 0.893 10.793", "Al 4.755 -0.554 11.501", "Al 2.378 7.135 11.501", "O 5.484 2.780 11.858", "O 6.405 0.217 11.858", "O 3.123 1.936 13.163", "O 4.061 -0.630 13.172", "Al 7.219 -4.989 13.594", "Al 4.769 2.653 13.589", "O 5.751 1.276 14.369", "O 6.249 -1.335 14.367", "Al 7.271 -2.796 14.903", "Al 4.713 4.874 14.819", "O 7.936 0.641 15.421", "O 8.772 -1.883 15.280", "O 3.142 6.247 6.295", "O 3.991 3.684 6.295", "Al 7.270 -0.548 6.700", "Al 4.618 7.142 6.700", "O 5.686 5.664 7.220", "O 6.202 3.102 7.220", "Al 7.116 1.656 7.984", "Al 4.773 9.344 7.985", "O 7.867 4.960 8.424", "O 8.777 2.397 8.424", "O 5.484 4.131 9.728", "O 6.405 1.568 9.728", "Al 9.511 -2.787 10.085", "Al 7.133 4.902 10.085", "O 8.054 3.456 10.793", "O 8.590 0.893 10.793", "Al 9.511 -0.554 11.501", "Al 7.133 7.135 11.501", "O 10.239 2.780 11.858", "O 11.160 0.217 11.858", "O 7.881 1.907 13.196", "O 8.750 -0.597 13.165", "Al 11.811 -5.023 13.540", "Al 9.532 2.775 13.626", "O 10.419 1.268 14.378", "O 10.968 -1.282 14.317", "Al 11.975 -2.732 14.840", "Al 9.428 4.893 15.317", "O 12.634 0.673 15.304", "O 13.458 -1.930 15.312", "H 7.354 0.166 16.056"]}}, "clean_slab_r2SCAN": {"slab_gap_eV": 4.82, "ionisation_energy_of_the_highest_filled_level_which_may_be_a_surface_state_eV": 6.54, "largest_move_from_the_crystal's_sites_ang": 0.17}, "rigid_opening_with_guests_r2SCAN": {"columns": ["opening_ang", "energy_J_per_m2", "traction_GPa", "gap_eV", "largest_moment_muB"], "rows": ["0 | 0.0 | -0.03 | 3.2 | 0.37", "0.25 | 0.562 | 36.2 | 3.03 | 0.36", "0.4 | 1.143 | 40.0 | 2.89 | 0.35", "0.45 | 1.343 | 39.8 | 2.84 | 0.35", "0.65 | 2.1 | 35.2 | 2.65 | 0.34", "0.9 | 2.872 | 26.5 | 2.44 | 0.32", "1.4 | 3.817 | 12.7 | 2.18 | 0.3", "2.2 | 4.394 | 3.64 | 2.04 | 0.28", "apart | 4.619 | – | 2.15 | 0.28"]}, "rigid_opening_clean_r2SCAN": {"columns": ["opening_ang", "energy_J_per_m2", "traction_GPa", "gap_eV"], "rows": ["0 | 0.0 | -0.03 | 7.19", "0.25 | 0.601 | 38.8 | 6.73", "0.4 | 1.225 | 43.1 | 6.26", "0.45 | 1.44 | 42.9 | 6.1", "0.65 | 2.259 | 38.2 | 5.46", "0.9 | 3.101 | 29.1 | 4.77", "1.4 | 4.142 | 14.0 | 3.81", "2.2 | 4.78 | 4.02 | 3.18", "apart | 5.023 | – | 3.42"]}, "notes_on_the_results": {"doubts": ["The clean slab's relaxation reaches its held middle, whose bonds changed by up to 2.1% and whose forces reach 0.5 eV/Å. So a thicker slab may give a lower work."]}, "run_times": ["r²SCAN relaxation of the crystal, in VASP (10 atoms): 215 s on 32 vCPUs (Intel Xeon).", "a search of cuts and their faces on the learned potential PET-MAD (30 atoms): 221 s on 16 vCPUs (AMD EPYC).", "r²SCAN relaxation of a slab, in VASP (30 atoms): 1,059 s on 16 vCPUs (Intel Xeon).", "r²SCAN relaxation of a slab, from a shake, in VASP (30 atoms): 565 s on 16 vCPUs (AMD EPYC).", "a search of faces in a wider cell on the learned potential PET-MAD (60 atoms): 406 s on 16 vCPUs (Intel Xeon).", "r²SCAN relaxation of a slab, in VASP, 5 runs (60 to 61 atoms): 320 to 4,980 s each on 32 vCPUs (AMD EPYC).", "r²SCAN relaxation of a slab, from a shake, in VASP, 2 runs (60 to 61 atoms): 2,102 to 3,180 s each on 32 vCPUs (AMD EPYC, Intel Xeon).", "a search of a guest's sites on the learned potential PET-MAD (60 atoms): 776 s on 16 vCPUs (AMD EPYC).", "r²SCAN single point of the closed cell, in VASP, 5 runs (60 to 61 atoms): 110 to 997 s each on 32 vCPUs (AMD EPYC, Intel Xeon).", "r²SCAN single point of a slab, in VASP, 7 runs (60 to 61 atoms): 356 to 2,962 s each on 32 vCPUs (AMD EPYC, Intel Xeon).", "r²SCAN single point of a partly opened cut, in VASP, 17 runs (60 to 61 atoms): 324 to 2,791 s each on 32 vCPUs (AMD EPYC, Intel Xeon).", "PBEsol relaxation of the crystal, in VASP (10 atoms): 32 s on 32 vCPUs (AMD EPYC).", "PBEsol single point of the closed cell, in VASP, 2 runs (60 to 61 atoms): 325 to 1,028 s each on 32 vCPUs (AMD EPYC).", "PBEsol single point of a slab, in VASP, 4 runs (60 to 61 atoms): 357 to 1,111 s each on 32 vCPUs (AMD EPYC).", "PBEsol single point of a partly opened cut, in VASP, 2 runs (60 to 61 atoms): 355 to 810 s each on 32 vCPUs (AMD EPYC).", "r²SCAN+rVV10 single point of the closed cell, in VASP, 2 runs (60 to 61 atoms): 525 to 1,308 s each on 32 vCPUs (Intel Xeon).", "r²SCAN+rVV10 single point of a slab, in VASP, 4 runs (60 to 61 atoms): 544 to 2,441 s each on 32 vCPUs (AMD EPYC, Intel Xeon).", "r²SCAN+rVV10 single point of a partly opened cut, in VASP, 2 runs (60 to 61 atoms): 859 to 1,210 s each on 32 vCPUs (AMD EPYC, Intel Xeon).", "HSE06 single point of the closed cell, in VASP, 2 runs (60 to 61 atoms): 3,946 to 7,641 s each on 32 vCPUs (AMD EPYC).", "HSE06 single point of a slab, in VASP, 2 runs (60 to 61 atoms): 3,462 to 6,978 s each on 32 vCPUs (AMD EPYC, Intel Xeon).", "a search of a guest's sites under the faces on the learned potential PET-MAD (60 atoms): 82 s on 16 vCPUs (AMD EPYC).", "a search of a guest's sites in the crystal on the learned potential PET-MAD (60 atoms): 134 s on 16 vCPUs (Intel Xeon).", "r²SCAN relaxation of the crystal with its guest, in VASP, 5 runs (61 atoms): 1,305 to 2,578 s each on 32 vCPUs (AMD EPYC, Intel Xeon).", "r²SCAN relaxation of the crystal with its guest, from a shake, in VASP (61 atoms): 2,718 s on 32 vCPUs (AMD EPYC)."]}